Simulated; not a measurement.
{"formula": "Ca4IrIn", "space_group": "P-1", "property": "orbital make-up of the electronic states", "method": {"name": "r²SCAN, with Löwdin's projections of the states", "program": "our DFT code", "known_error": "In our tests on 61 crystals, our DFT code and VASP agreed within 0.05 eV on a centre and 1 point on a share nine times in ten, but another choice of orbitals often changes a share by 10 to 60% of itself, and typically moves a centre by 0.1 eV, or by 0.3 for an early metal's d and 0.7 for a metal's p."}, "notes": ["Our DFT code projects the states on free atoms' orbitals, made orthogonal by Löwdin's method, and our own script averages over energy, so counts and shares are approximate.", "A shell's centre is the mean energy of the middle 80% of its filled states, over all its element's atoms, and its marks are the means around their 10% and 90% points. Its count includes its share of the bonds, so a formally empty shell has one too.", "Energies are from the Fermi level, and states are counted down to −12 eV, or −17 for In 5s and In 5p. A shell may have gaps between its marks, so its centre is a mean and needn't be a level. Weight in a distant band can pull a mark far out, and the centre too.", "Densities of states are of both spins, and are converged to about 5%, except beside narrow peaks and in dips. Those at the Fermi level are averaged over about 0.1 eV, so beside a steep edge they take in its tail.", "The rest of the states lies in shells that aren't named, such as most elements' outer s, or in no orbital, as between the atoms. Most metals' empty p shells aren't projected on, so their neighbours' counts and shares take in part of that weight.", "The empty d shell of Ca is projected on for the shares, and not for the counts.", "The d shell of Ca is wide enough to take in part of the neighbours' states, so its weight at the Fermi level can be too high.", "These states are calculated without spin–orbit coupling, which would split In 5p and Ir 5d."], "caution": "The crystal's structure or ground state is in some doubt; see the notes after the results.", "values": {"filled_shells": {"Ir 5d": {"electrons_per_atom": 8.7, "centre_eV": -2.21, "lower_mark_eV": -3.1, "upper_mark_eV": -0.9}, "In 5s": {"electrons_per_atom": 1.7, "centre_eV": -5.23, "lower_mark_eV": -5.9, "upper_mark_eV": -2.7}, "In 5p": {"electrons_per_atom": 3.6, "centre_eV": -1.13, "lower_mark_eV": -2.4, "upper_mark_eV": -0.3}}, "states_at_the_fermi_level_per_eV_per_atom": 0.41, "mean_states_per_eV_per_atom_in_ranges_from_the_fermi_level": {"−1.5 to 0 eV": 0.71, "−0.3 to 0 eV": 0.39, "0 to 0.3 eV": 0.55, "0 to 1.5 eV": 0.72}, "shares_at_the_fermi_level_percent": {"Ca 3d": 43, "In 5p": 23, "Ir 5d": 7, "In 5s": 1, "the rest": 26}, "states_at_the_fermi_level_per_eV_per_atom_of_its_element": {"Ca 3d": 0.26, "Ir 5d": 0.18, "In 5s": 0.022, "In 5p": 0.57}}, "structure": {"cell": {"a": 6.08, "b": 7.997, "c": 8.482, "alpha": 113.41, "beta": 102.84, "gamma": 98.42}, "sites": [["Ca", "2i", 0.0415, 0.2761, 0.4617], ["Ca", "2i", 0.1406, 0.2003, 0.8377], ["Ca", "2i", 0.362, 0.6243, 0.2712], ["Ca", "2i", 0.4236, 0.0737, 0.218], ["Ir", "2i", 0.285, 0.0023, 0.4986], ["In", "2i", 0.2244, 0.6446, 0.8741]], "relaxed_in": "r²SCAN", "starting_structure": "a guess, made by putting other elements into another crystal's structure, and relaxing or resizing it with learned potentials"}, "ground_state": {"method": "r²SCAN", "program": "our DFT code", "energy_above_hull_meV_per_atom": 0, "magnetic_order": "none"}, "notes_on_the_results": {"notes": ["Within 1.5 eV of the Fermi level the density of states, per eV and atom and averaged over about 0.1 eV, is highest (1.12) at −0.80 eV. Within 1.5 eV of the Fermi level it is lowest (0.39) at −0.15 eV.", "The remaining notes are on the crystal's structure and ground state.", "Learned potentials relaxed some other structures of this formula and put them higher, and DFT didn't calculate them, so one may still be lower."]}, "run_times": {"this_property": ["Our DFT code, r²SCAN single point with density of states, 2 runs (12 atoms, 150 k-points, 1,080-point k-mesh for the density of states): 90 s to 1.7 min each on 16 vCPUs (AMD EPYC).", "Of these, the runs added for the analysis of the shells (methods run: r²SCAN) used 27 vCPU-minutes.", "Of these, the runs added for the analysis of the Fermi level (methods run: r²SCAN) used 24 vCPU-minutes.", "A calculation may also rest on runs that weren't added for it."]}}